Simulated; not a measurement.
{"film": "amorphous In–Ga–Zn oxide (In:Ga:Zn = 5:1:3)", "defect": "a doubly ionised oxygen vacancy", "series": "Oxygen vacancies in whole cells of amorphous In–Ga–Zn oxides, from film to film", "method": "Plane-wave PAW DFT in our DFT code, at the one k-point (¼, ¼, ¼) and at the film's own fixed lattice. r²SCAN found the structures, with the middle of a smooth cutoff at 330 eV in the searches and then at 540 eV. HSE06, DD-PBE0 and HISS are single points at those structures, at 510 eV. DD-PBE0 has 1/ε∞ = 0.255 of exact exchange, by the film's calculated ε∞, and HISS is a double range-separated hybrid. An even number of electrons was relaxed without spin, and then tested for a lower magnetic state in r²SCAN, but not in the hybrids. \"HSE06, relaxed\" has each structure converged again in HSE06. The search alone was at the k-point (½, ½, ½). A site is named by the metals about its O in the perfect film. A vacancy's site is the O's place that is left over when all O are matched to those by the least movement. The vacancy was relaxed at every O, and again with each near O halfway into it. Further starts came from a learned potential, which relaxed nine hard shakes at every O, and annealed the 16 lowest sites for 16 ps at up to 900 K. The neutral vacancy was relaxed at every O and about the lowest ionised forms, with metals drawn together, but had no anneal of its own, which may raise the level. A neutral form counts only if it keeps its electrons, though one that gives them to the conduction band may lie lower. A minimum or a hop wasn't kept if its atoms that move over 0.5 Å (16 or more, for a neutral form) form a chain across the cell, and so join their own images. A glass can relax for good when it's disturbed. So at low or limiting minima the defect was undone and the film relaxed, and any gain of over 0.05 eV was added back there, and at each minimum that is nearer to that film than to the first. That test can miss a gain, so a low site may still owe some of its depth to one. It can also find a gain that a form hadn't taken, which puts that form too high. A vacancy's O was put back in its own place and in other holes, 24 of them for the lowest sites. Hops between those minima were then tried in rounds, the likeliest to carry the flow first, by nudged elastic bands, and each saddle was converged and relaxed down both sides. It gets the lesser of their gains, and lies no lower than either. A converged elastic band also joins its own ends, at its top, and a low one that failed to was run longer, with twice the images. A band can step over a narrow saddle or a gain, or pass through a minimum or a hop that spans the cell, and so may join its ends too low. A minimum's chain across the cell was counted from the first film. But once the search had ended, up to two refused minima of charge +2 were tested further, if they lay over 0.05 eV under the lowest and had no chain as counted from a film that had relaxed for good. Each was kept if it stayed that low after more tests for a gain, and also after allowing for its change against plain vacancies in a cell four times as large. A gain that those tests found was also added back at any kept minimum that is nearer to its film than to every earlier one. The long-range barrier is the top of the lowest way that was found from a site to its own periodic image, over the cell's lowest site, without the zero-point energy. The diffusivity D is that of one defect in equilibrium on the whole periodic network, as the mean of three axes. The search aims at the lowest way in any direction, so D is often that of one channel, which repeats from cell to cell. Rates are from harmonic transition-state theory with quantum modes and no thermal expansion, times Skodje and Truhlar's tunnelling factor for a parabolic barrier. A prefactor is one saddle's rate divided by exp(−barrier/kT), so it includes the zero-point energy, which the barrier leaves out. Every method's rate has r²SCAN's prefactor, in which any other mode within 15 cm⁻¹ of zero counts as 15. The modes are the whole cell's, at the search's settings. A site's share of the time includes its vibrations' free energy, and a rate from the lowest site counts only for that site's share. Only the sites and saddles that matter most were converged at 540 eV, and have their own hybrids and modes. The rest keep the search's energies, moved as those moved on average, though a hybrid can reorder them by a few tenths of an eV. A linear fit of ours, of the hybrids' energies to interatomic distances, then picked any further minima of charge +2 that a hybrid might put under the lowest, and up to three of those were converged too. One was passed over if it lay in another relaxed film, or if its own or a neighbour's undoing showed a gain in r²SCAN, or by that fit one of over half its depth in a hybrid. No value is the fit's. It also picked saddles to converge, where their assumed heights made a hybrid's way across seem too low or too high. A step's free energy is never taken as lower than that of either end. Where unconverged minima more than halved D in that way, the weightiest were converged too. A missed hop would make D too low, and a missed deeper site too high. A real film also has rarer and deeper sites than one cell, and other defects that trap, so fewer defects should move more slowly there. A formation energy has the Fermi level at the same method's conduction edge, with the atoms at rest, counts O from ½O₂ and H from ½H₂, and has Kumagai and Oba's correction for a charge's images, as the mean over the cell's converged structures at that charge. The level is the Fermi level at which the lowest forms that were found at the two charges tie, wherever they lie in the cell. It's counted from that edge, so one in the gap is negative. D is the vacancy's, as the net flow of O that it carries, and not a tracer's. D at the edge is for the Fermi level at the conduction edge, if the ionised vacancy freely becomes the cell's lowest neutral one, which is assumed not to move. That one's hops would raise it, and a lower neutral form would lower it. It leaves out the charge +1, and the change in vibrations between those two. In, Ga and Zn count as bonded to O within 2.65, 2.35 and 2.5 Å, and to H within 2.45, 2.2 and 2.25. A bond to O is broken or made if it passes that by 0.15 Å on both sides.", "film's_making": "The film is modelled by 6 cubic, periodic and stoichiometric cells of 168 atoms, with no surface and no hydrogen of their own. A learned potential cooled each from a melt, at 10 K/ps from 1,900 to 700 K, at no pressure. 2 more of this film's cells were dropped for beginning to crystallise. r²SCAN relaxed the cells to zero pressure, though a cube keeps a shear stress of about 1 GPa, and aged them: it put a vacancy (neutral, and +2) or a proton at each O, or a hydride beside each metal atom, relaxed, undid that and relaxed again, and kept any form that was over 0.04 eV lower with no O–O or metal–metal bond. A wider search can still find lower ones. A sputtered or ALD film isn't made so, and its structure may differ.", "known_errors": "An ionised vacancy's change fills much of so small a cell, so one cell's figures are rough. In six cells of different compositions, r²SCAN's search went on with more starts at every O, about 65% more hops and a longer anneal at 1,000 K. That found a lower way across in three, by 0.10 to 0.32 eV, and moved the barrier by 0.13 eV (root mean square; 9%) and D at 300 °C by 0.9 of a decade. In 12 cells the lowest site and the two weightiest saddles were converged again in a cell eight times as large, in r²SCAN at the lower cutoff and with no new search. The heights of 19 saddles moved by 0.27 eV (root mean square; 19% of the mean barrier), and by up to 0.8, while 5 didn't converge. None of those cells was of lowered density. A minimum that is nearer to several relaxed films than to the first takes the greatest of their gains, which may be too much. At the search's own sites every method takes r²SCAN's gain, which the lowest has in about a third of the cells. Some of a site's depth in a hybrid may be a gain of the film's that r²SCAN lacks. The remaining tests were of single hops in such films. At the full cutoff and with opposite finite differences, 12 hops' r²SCAN prefactors moved by 0.08 of a decade (root mean square; 20%), but the harmonic approximation itself wasn't tested. At the same structures, 31 r²SCAN barriers differed in VASP by 0.05 eV (root mean square; 6%). Against the RPA at the same structures, 36 barriers of defects with H were on average 12% lower in r²SCAN, and 7 to 8% in HSE06 and DD-PBE0, while HISS's scattered by 12%. For 24 of bare vacancies, the root mean square difference was 5% in HSE06 and DD-PBE0, 10% in r²SCAN and 14% in HISS.", "lab_check": "We found no measured barrier or rate that is known to be this defect's, so these values are unchecked. Models of films' anneals and transistors' drift that were built on like calculations have missed their tests against measurements.", "cell": {"name": "cell 5", "atoms": "In40 Ga8 Zn24 O96", "side_Å": 12.97, "film's_density_g/cm³": 6.31, "defects_per_cm³": "5e+20"}, "search": "719 relaxations and 616 tried hops gave 420 minima and 286 saddles that were kept. Of those, 5 sites and 17 tops were converged at 540 eV and kept, which in r²SCAN at 300 °C have 98% of the defect's time and 78% of the resistance. The main ones are given.", "lowest_sites": [{"site": "O 75 (In2Zn)", "film's_change": {"furthest_move": "Zn by 0.79 Å", "move_over_0.5_Å": "1 Zn and 2 O", "bonds_broken": "1 In–O and 1 Zn–O", "bonds_made": "1 Zn–O"}, "over_the_lowest_eV": {"r²SCAN": 0.0, "HSE06": 0.0, "DD-PBE0": 0.0, "HISS": 0.04, "HSE06, relaxed": 0.0}, "share_of_the_defect's_time_in_r²SCAN": {"100 °C": "24%", "400 °C": "18%"}}, {"site": "O 75 (In2Zn)", "film's_change": {"furthest_move": "Zn by 0.69 Å", "move_over_0.5_Å": "1 Zn and 3 O", "bonds_broken": "1 In–O and 1 Zn–O", "bonds_made": "1 Zn–O"}, "over_the_lowest_eV": {"r²SCAN": 0.01, "HSE06": 0.03, "DD-PBE0": 0.03, "HISS": 0.05, "HSE06, relaxed": 0.07}, "share_of_the_defect's_time_in_r²SCAN": {"100 °C": "60%", "400 °C": "56%"}}, {"site": "O 122 (In2Zn2)", "film's_change": {"furthest_move": "O by 1.73 Å", "move_over_0.5_Å": "4 O and 1 In", "bonds_broken": "2 In–O, 1 Ga–O and 3 Zn–O", "bonds_made": "2 In–O and 1 Zn–O"}, "over_the_lowest_eV": {"r²SCAN": 0.16, "HSE06": 0.1, "DD-PBE0": 0.1, "HISS": 0.0, "HSE06, relaxed": 0.09}, "share_of_the_defect's_time_in_r²SCAN": {"100 °C": "0%", "400 °C": "1%"}}], "lowest_way_across_in_r²SCAN": {"steps": 9, "sites": "O 131 (In4), O 107 (In4), O 75 (In2Zn), O 154 (In4Zn), O 127 (InGaZn2), O 87 (InGaZn2), O 131 (In4)"}, "limiting_steps": [{"step": "O moves into the vacancy", "top": "a saddle", "sites": ["In4", "In3Zn"], "O_moves_Å": 2.26, "film's_change": {"furthest_move": "O by 2.26 Å", "move_over_0.5_Å": "6 O and 1 Zn", "bonds_broken": "4 In–O and 1 Zn–O", "bonds_made": "5 In–O and 2 Zn–O"}, "moving_O's_metals": "Zn at 1.91 Å (4 O), In at 2.03 Å (6 O), In at 2.14 Å (5 O)", "atoms_within_3.5_Å_of_the_moving_O_xyz": "O 0.00 0.00 0.00; Zn -0.34 0.72 -1.73; In -1.01 -1.65 0.60; In 0.26 1.75 1.21; O 0.89 2.14 -0.92; O 0.75 -1.33 2.16; In 2.67 0.96 -0.53; O 2.24 1.13 1.58; O -2.47 0.22 1.73; O -2.32 0.32 -1.95; O -1.51 -2.37 -1.42; In 2.21 -2.10 0.90; O 0.67 -3.13 -0.02; In -3.34 0.67 -0.10; O 0.09 -0.07 -3.44", "imaginary_wavenumber_cm⁻¹": 96, "over_the_lowest_site_eV": {"r²SCAN": 1.41, "HSE06": 1.38, "DD-PBE0": 1.38, "HISS": 1.46, "HSE06, relaxed": 1.41}, "prefactor_from_r²SCAN's_lowest_site_THz": {"100 °C": 93.0, "200 °C": 95.0, "300 °C": 96.0, "400 °C": 96.0}, "share_of_the_network's_resistance_in_r²SCAN": {"100 °C": "44%", "400 °C": "26%"}}, {"step": "O moves into the vacancy", "top": "a saddle", "sites": ["In3Zn", "In4"], "O_moves_Å": 2.28, "film's_change": {"furthest_move": "O by 2.28 Å", "move_over_0.5_Å": "3 O and 1 In", "bonds_broken": "5 In–O and 3 Zn–O", "bonds_made": "2 In–O and 3 Zn–O"}, "moving_O's_metals": "In at 2.08 Å (4 O), In at 2.12 Å (5 O), In at 2.39 Å (6 O)", "atoms_within_3.5_Å_of_the_moving_O_xyz": "O 0.00 0.00 0.00; In 1.46 -1.46 -0.18; In -1.92 -0.80 -0.39; In -0.49 2.29 0.45; O 1.61 1.86 0.78; O -2.37 1.32 0.17; O -0.01 -2.59 -1.01; In 1.96 1.50 -1.34; O 0.05 2.46 -1.68; In 1.31 0.81 2.61; O 3.06 -0.24 -0.87; O -0.61 1.94 2.56; Zn -1.20 1.52 -2.77; O -2.68 -1.64 1.35", "imaginary_wavenumber_cm⁻¹": 66, "over_the_lowest_site_eV": {"r²SCAN": 1.45, "HSE06": 1.52, "DD-PBE0": 1.52, "HISS": 1.68, "HSE06, relaxed": 1.55}, "prefactor_from_r²SCAN's_lowest_site_THz": {"100 °C": 340.0, "200 °C": 320.0, "300 °C": 310.0, "400 °C": 300.0}, "share_of_the_network's_resistance_in_r²SCAN": {"100 °C": "30%", "400 °C": "14%"}}, {"step": "O moves into the vacancy", "top": "a saddle", "sites": ["In2Zn2", "In3Zn"], "O_moves_Å": 1.7, "film's_change": {"furthest_move": "O by 1.70 Å", "move_over_0.5_Å": "3 O and 1 In", "bonds_broken": "2 In–O and 3 Zn–O", "bonds_made": "1 In–O and 3 Zn–O"}, "moving_O's_metals": "Zn at 1.90 Å (5 O), Zn at 1.91 Å (4 O), In at 2.17 Å (6 O)", "atoms_within_3.5_Å_of_the_moving_O_xyz": "O 0.00 0.00 0.00; Zn 1.03 1.42 -0.73; Zn 0.27 -1.37 1.30; In -1.98 0.38 -0.80; Zn -0.42 -1.63 -1.99; O -1.98 -1.69 -0.73; O -0.92 2.04 -1.70; O 2.84 0.27 -0.26; Zn 2.41 -1.58 -0.72; O -2.60 0.71 1.31; O 1.63 -1.18 -2.48; O 1.96 -2.32 1.08; O -0.72 -1.28 3.00; O -1.64 -0.39 -2.95; O 1.94 2.80 0.41; In 2.80 1.26 1.65", "imaginary_wavenumber_cm⁻¹": 96, "over_the_lowest_site_eV": {"r²SCAN": 1.48, "HSE06": 1.45, "DD-PBE0": 1.46, "HISS": 1.59, "HSE06, relaxed": 1.47}, "prefactor_from_r²SCAN's_lowest_site_THz": {"100 °C": 42.0, "200 °C": 39.0, "300 °C": 38.0, "400 °C": 38.0}, "share_of_the_network's_resistance_in_r²SCAN": {"100 °C": "9%", "400 °C": "12%"}}, {"step": "O moves into the vacancy", "top": "a saddle", "sites": ["InGaZn2", "In4"], "O_moves_Å": 2.0, "film's_change": {"furthest_move": "O by 2.00 Å", "move_over_0.5_Å": "4 O and 1 In", "bonds_broken": "5 In–O and 1 Zn–O", "bonds_made": "1 In–O and 1 Ga–O"}, "moving_O's_metals": "Zn at 1.90 Å (4 O), In at 2.05 Å (5 O), In at 2.21 Å (5 O)", "atoms_within_3.5_Å_of_the_moving_O_xyz": "O 0.00 0.00 0.00; Zn -1.62 -0.59 0.79; In 1.18 1.26 1.09; In 0.87 -2.03 -0.07; Ga -1.58 1.54 -1.46; O 2.39 1.01 -0.71; O -2.64 0.72 -0.14; O -1.15 -2.52 0.18; O 0.29 -2.06 -2.15; O 1.54 -1.66 2.04; O -0.19 1.81 -2.60; O 0.20 1.08 3.00; Zn 1.33 2.50 -1.62; O 2.92 -1.63 -0.34; O 1.06 3.19 0.29; O -2.03 -1.25 2.56", "imaginary_wavenumber_cm⁻¹": 62, "over_the_lowest_site_eV": {"r²SCAN": 1.43, "HSE06": 1.32, "DD-PBE0": 1.32, "HISS": 1.27, "HSE06, relaxed": 1.37}, "prefactor_from_r²SCAN's_lowest_site_THz": {"100 °C": 0.47, "200 °C": 0.59, "300 °C": 0.66, "400 °C": 0.7}, "share_of_the_network's_resistance_in_r²SCAN": {"100 °C": "0%", "400 °C": "1%"}, "sets_the_barrier_in": ["r²SCAN", "HSE06", "DD-PBE0", "HSE06, relaxed"]}, {"step": "O moves into the vacancy", "top": "a saddle", "sites": ["In2Zn", "In4"], "O_moves_Å": 1.45, "film's_change": {"furthest_move": "O by 1.70 Å", "move_over_0.5_Å": "5 O and 1 Zn", "bonds_broken": "4 In–O and 2 Zn–O", "bonds_made": "4 In–O and 2 Zn–O"}, "moving_O's_metals": "In at 2.05 Å (5 O), In at 2.16 Å (6 O), In at 2.29 Å (6 O)", "atoms_within_3.5_Å_of_the_moving_O_xyz": "O 0.00 0.00 0.00; In -0.93 -1.80 0.33; In -1.53 1.52 0.15; In 2.10 -0.90 -0.20; O -0.67 1.79 -1.98; O 1.06 -2.44 0.75; In 0.84 1.50 2.21; In 1.34 2.18 -1.14; In -1.15 -0.21 -2.57; O 0.28 2.76 0.58; O -2.84 -0.36 0.12; O 2.49 0.38 1.49; O 2.35 0.48 -1.70; O -1.50 1.32 2.22; O -1.14 -2.17 -1.76", "imaginary_wavenumber_cm⁻¹": 107, "over_the_lowest_site_eV": {"r²SCAN": 1.21, "HSE06": 1.3, "DD-PBE0": 1.31, "HISS": 1.48, "HSE06, relaxed": 1.36}, "prefactor_from_r²SCAN's_lowest_site_THz": {"100 °C": 330.0, "200 °C": 310.0, "300 °C": 300.0, "400 °C": 290.0}, "share_of_the_network's_resistance_in_r²SCAN": {"100 °C": "0%", "400 °C": "0%"}, "sets_the_barrier_in": ["HISS"]}], "long-range_barrier_eV": {"r²SCAN": 1.43, "HSE06": 1.32, "DD-PBE0": 1.32, "HISS": 1.48, "HSE06, relaxed": 1.38}, "its_range_across_methods": {"eV": 0.15, "percent_of_their_mean": 11}, "that_barrier_plus_the_lowest_site's_formation_energy_eV": {"r²SCAN": 2.79, "HSE06": 2.8, "DD-PBE0": 3.47, "HISS": 3.93, "HSE06, relaxed": 2.94}, "plainly_relaxed_vacancies_over_the_lowest_site_in_r²SCAN_eV": {"least": 0.01, "median": 1.44}, "level_(+2/0)_between_the_lowest_forms,_from_the_conduction_edge_eV": {"r²SCAN": 0.59, "HSE06": 0.34, "DD-PBE0": 0.03, "HISS": -0.04, "HSE06, relaxed": 0.32}, "diffusivity": {"100 °C": {"log10_of_D_in_cm²/s": {"r²SCAN": -20.2, "HSE06": -20.0, "DD-PBE0": -20.1, "HISS": -20.2, "HSE06, relaxed": -20.3}, "range_in_decades": 0.3, "log10_of_D_at_the_edge": {"r²SCAN": -20.2, "HSE06": -20.0, "DD-PBE0": -20.2, "HISS": -20.8, "HSE06, relaxed": -20.3}}, "200 °C": {"log10_of_D_in_cm²/s": {"r²SCAN": -16.2, "HSE06": -16.0, "DD-PBE0": -16.1, "HISS": -16.4, "HSE06, relaxed": -16.2}, "range_in_decades": 0.4, "log10_of_D_at_the_edge": {"r²SCAN": -16.2, "HSE06": -16.0, "DD-PBE0": -16.1, "HISS": -16.8, "HSE06, relaxed": -16.2}}, "300 °C": {"log10_of_D_in_cm²/s": {"r²SCAN": -13.6, "HSE06": -13.4, "HISS": -14.0}, "range_in_decades": 0.6, "log10_of_D_at_the_edge": {"r²SCAN": -13.6, "HSE06": -13.4}}, "400 °C": {"log10_of_D_in_cm²/s": {"r²SCAN": -11.8, "HSE06": -11.6, "DD-PBE0": -11.6, "HISS": -12.2, "HSE06, relaxed": -11.7}, "range_in_decades": 0.6, "log10_of_D_at_the_edge": {"r²SCAN": -11.8, "HSE06": -11.6, "DD-PBE0": -11.7, "HISS": -12.4, "HSE06, relaxed": -11.7}}}, "Arrhenius_fit_of_D": {"activation_energy_eV": {"r²SCAN": 1.4, "HSE06": 1.4, "DD-PBE0": 1.41, "HISS": 1.32, "HSE06, relaxed": 1.44}, "log10_of_D0_in_cm²/s": {"r²SCAN": -1.2, "HSE06": -1.1, "DD-PBE0": -1.1, "HISS": -2.3, "HSE06, relaxed": -0.9}}, "notes": ["The defect was undone at 35 minima of charge +2, and the film gained under 0.05 eV at each.", "At 2 of the converged sites and tops the run in relaxed HSE06 failed or moved away, so the HSE06 single point stands in, plus the others' mean change on relaxing."], "run_times": ["rough r²SCAN relaxations of a search, in our DFT code, 122 runs (168 atoms): 61 to 1,076 s each on 4 vCPUs (AMD EPYC, Intel Xeon).", "rough r²SCAN searches for saddles, from guesses or nudged elastic bands, with their descents, in our DFT code, 289 runs (167 atoms): 81 to 5,823 s each on 4 vCPUs (AMD EPYC, Intel Xeon).", "r²SCAN relaxation and single point, in our DFT code, 5 runs (167 atoms): 207 to 1,533 s each on 8 vCPUs (AMD EPYC, Intel Xeon).", "single points in HSE06, DD-PBE0, HISS, with the search for lower states, in our DFT code, 22 runs (167 atoms): 40 to 72 s each on one H100.", "HSE06 relaxation and single point, in our DFT code, 5 runs (167 atoms): 24 to 33 s each on one H100.", "the whole cell's rough r²SCAN force constants, by finite differences, in our DFT code, 18 runs (167 atoms): 135 to 173 s each on one H100.", "r²SCAN saddle search and single point, in our DFT code, 17 runs (167 atoms): 177 to 1,696 s each on 8 vCPUs (AMD EPYC, Intel Xeon).", "HSE06 saddle search and single point, in our DFT code, 17 runs (167 atoms): 29 to 95 s each on one H100.", "the whole cell's rough r²SCAN force constants, by finite differences, in our DFT code, 4 runs (167 atoms): 6,622 to 17,918 s each on 4 vCPUs (AMD EPYC, Intel Xeon).", "the molecule O₂ in each method, in our DFT code (2 atoms): 43 s on one H200."]}